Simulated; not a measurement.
{"property": "local vibrational modes of a defect", "host": "hafnon, HfSiO₄", "formula": "HfSiO4", "defect": "B on a site of Si paired with an interstitial H", "symbol": "B_Si–H_i", "charge": "0", "space_group_of_the_host": "I4_1/amd", "series": ["Local modes of an interstitial H paired with another defect, in hafnon, HfSiO₄", "Local modes of B_Si–H_i in hafnon, HfSiO₄, by charge", "Local modes of B_Si–H_i(0) across hosts"], "method": "Every value is calculated by DFT, and not measured, in the plane-wave PAW program VASP 6.6.1, and is in the meta-GGA r²SCAN unless it's under another method's name. The cell has 96 sites, on the lattice of r²SCAN in our DFT code, with one mean-value k-point, a cutoff of 500 eV and the PAW files B_GW, H_GW, Hf_sv_GW, O_GW_new and Si. Each run began with a rough one in PBEsol. The form and spin that it starts from were the lowest at this charge in HSE06, in a search of many sites, shapes and spins in our DFT code, on an earlier build, in which this charge is stable for some Fermi levels. That leaves out states whose carrier spreads into the host's bands. Such a search misses a lower form in about 4% of cases. r²SCAN relaxed that start, and moved each light atom (H#2 and B#1) by ±0.02 Å along three axes. The other force constants began as the perfect supercell's in r²SCAN, with guessed springs for new bonds. Those that a local mode needs were then calculated, by further moves along it, until at least 95% of it lay along calculated moves. That analysis is by our own code. To compare methods, the screened hybrid HSE06 and the GGAs PBEsol and RPBE were each set to relax the defect in that cell, and to move it there along the highest of those modes, up to three (only the highest of a degenerate set), allowing for a small change in their shape. All keep that one lattice. Each method's own would change its values. A stretch's anharmonic levels solve Schrödinger's equation on r²SCAN's curve along that mode alone. That leaves out its coupling to bends, rotation and the neighbours' own motion, which matters most for H between two atoms or in a strong hydrogen bond. There is no dispersion term, spin–orbit coupling, temperature or zero-point expansion of the lattice.", "lab_check": "For modes of H, r²SCAN passed a check against 43 measured lines, mostly stretches, in Si, Ge, III–V and II–VI compounds and oxides. Taking the anharmonic fundamental where one is given, it was 3.3% off on average and 12% at worst, and its changes between defects in one host were 15% off, with the right sign in all 61 that were over 3%. Ten of those stretches have only a harmonic value, which was 5% too high on average. With the same anharmonic shifts, HSE06 was about 4% off (mostly too high), PBEsol 6% (mostly too low) and RPBE 3%. For modes of heavier atoms, r²SCAN passed a check against 45 measured lines in semiconductors, with none in an oxide. It found no mode for one. Its harmonic values of the rest were 2.0% off on average and 9% at worst, and its changes between defects in one host were 8% off, with the right sign in 269 of the 270 that were over 3%. HSE06 was about 2% off, and PBEsol and RPBE 3 to 4% too low. Over both H and heavier atoms, 45 isotope shifts were 4.6% off. Most of the measured lines were read in abstracts, reviews and tables, and no mode in a gap of the host's bands was among them.", "known_error": "In 95 defects in oxides, nitrides and other crystals with wide gaps, a cell of about twice this size changed local modes by 0.5% on average and 2.6% at most, but for one that relaxed otherwise. A 2×2×2 k-mesh changed those of about 120 defects by 0.2% on average and 3% at most. Harder PAW files at 950 eV changed 115 defects' modes by 0.5% on average and 7% at most. Moving every atom changed three defects' by at most 0.2%. A mode near a band's edge can count as local in one cell and not in another, and one can be missed if it's weakly localised, above all in a gap, or if it lies mostly on a displaced neighbour. Under 1,000 cm⁻¹ HSE06's values, which come from its forces, are now and then rough. ", "definitions": "A local mode here lies outside the perfect crystal's phonon bands (over 1% above their top, or in a gap and 2.5% clear of them), and has at least 30% of its kinetic energy on the light atoms and their neighbours. The defect's other atoms may have modes of their own, which are given apart, and only where they were calculated and lie over 2% above the bands. The point group is that of the atoms within about 3 Å of the defect, to 0.05 Å. Modes that it makes degenerate are given as one, at their mean, since the cell's shape and its k-points can split them, and can lower the point group too. Wavenumbers are harmonic unless they're called anharmonic, and are for each element's commonest isotope. Whether a mode shows in infrared absorption or Raman scattering isn't calculated. A light atom's force constants and own wavenumbers are with every other atom held, along its three principal axes, and aren't lines of a spectrum. Its quartiles are those of the wavenumbers among which its kinetic energy along that axis is shared once all atoms move. Inside the host's bands these are rough, since they rest mostly on the perfect crystal's force constants, and are no sharp lines. A small v is a vacancy.", "notes": ["RPBE has no values, as by our test it relaxed to another structure, or put the unpaired electrons elsewhere."], "structure_in_r²SCAN": {"shape": "One B lies 0.53 Å from a 4-fold site of Si, with 3 O at 1.39 to 1.41 Å. One H lies between the sites, with 1 O at 0.97 Å. Those two atoms are 2.19 Å apart.", "point_group": "C1", "atoms_Å": {"B#1": "0.000 0.000 0.000", "H#2": "1.680 1.056 -0.937", "O#3": "1.768 0.204 -1.391", "O#4": "0.293 -1.122 0.768", "O#5": "-0.712 0.010 -1.196", "O#6": "0.299 1.153 0.751", "Hf#7": "3.826 0.016 -1.800"}, "largest_force_left_eV/Å": 0.01}, "electrons_in_r²SCAN": {"net_spin_μB": 0, "least_gap_within_one_spin_at_the_k_point_eV": 5.83, "energies_of_other_net_spins_above_it_unrelaxed_eV": {"2 μB": 5.86}}, "top_of_the_host's_phonon_bands_in_r²SCAN": "1117 cm⁻¹, from the force constants of a perfect cell of 180 sites. Those lack the long-range field of the longest longitudinal optical waves, which may lie higher, or in a gap. Without that field a gap among the optical bands can also close, and a mode in it then isn't listed.", "local_modes": [{"r²SCAN_wavenumber_cm⁻¹": 3646, "degeneracy": 1, "lies": "226% above the host's phonon bands", "motion": "It mainly stretches O#3–H#2.", "shares_of_its_kinetic_energy": {"H#2": 0.94, "O#3": 0.06}, "moves_for_a_longest_of_1": {"H#2": "-0.10 0.88 0.47", "O#3": "0.01 -0.05 -0.03"}, "changes_of_bonds_with_those_moves": {"H#2–O#3": 1.06, "H#2–Hf#7": 0.6}, "direction_of_H#2's_move": "62° from the c axis", "isotopes_in_r²SCAN": [{"change": "D in place of H at H#2", "wavenumber_cm⁻¹": 2653, "shift_cm⁻¹": -993.1, "ratio_of_H's_to_D's": 1.374}, {"change": "¹⁸O in place of ¹⁶O at O#3", "wavenumber_cm⁻¹": 3634, "shift_cm⁻¹": -11.7}], "anharmonic_in_r²SCAN": {"fundamental_cm⁻¹": 3464, "change_from_the_harmonic_%": -5.0, "first_overtone_cm⁻¹": 6736, "fundamental_with_D_cm⁻¹": 2558, "ratio_of_H's_to_D's": 1.354, "change_in_O#3–H#2_in_Å_and_energy_in_eV": ["-0.251 2.927", "-0.126 0.502", "0.000 0.000", "0.126 0.275", "0.251 0.837", "0.377 1.450", "0.503 1.997"]}, "by_method_cm⁻¹": {"r²SCAN": 3646, "HSE06": 3716, "PBEsol": 3407}, "methods'_range_as_%_of_their_mean": 8.6}, {"r²SCAN_wavenumber_cm⁻¹": 1221, "degeneracy": 1, "lies": "9% above the host's phonon bands", "shares_of_its_kinetic_energy": {"B#1": 0.67, "O#5": 0.12, "O#4": 0.1}, "moves_for_a_longest_of_1": {"B#1": "0.43 -0.24 0.87", "H#2": "0.27 -0.04 0.11", "O#4": "-0.07 0.25 -0.17", "O#5": "-0.19 0.01 -0.29", "O#6": "-0.04 -0.09 -0.10"}, "changes_of_bonds_with_those_moves": {"H#2–Hf#7": -0.21, "B#1–O#4": -1.08, "B#1–O#5": 1.31, "B#1–O#6": -0.49}, "direction_of_B#1's_move": "30° from the c axis", "isotopes_in_r²SCAN": [{"change": "¹⁰B in place of ¹¹B at B#1", "wavenumber_cm⁻¹": 1262, "shift_cm⁻¹": 41.0}], "by_method_cm⁻¹": {"r²SCAN": 1221, "HSE06": 1241, "PBEsol": 1165}, "methods'_range_as_%_of_their_mean": 6.3}, {"r²SCAN_wavenumber_cm⁻¹": 1131, "degeneracy": 1, "lies": "1% above the host's phonon bands, but so near them that the longest longitudinal optical waves, which the cell lacks, may reach it", "shares_of_its_kinetic_energy": {"B#1": 0.45, "O#4": 0.09, "O#6": 0.09, "H#2": 0.04, "O#5": 0.02}, "moves_for_a_longest_of_1": {"B#1": "-0.18 -0.96 -0.21", "H#2": "0.89 0.23 -0.19", "O#4": "-0.04 0.34 -0.12", "O#5": "0.10 0.07 0.13", "O#6": "0.07 0.33 0.14"}, "changes_of_bonds_with_those_moves": {"H#2–Hf#7": -0.72, "B#1–O#4": -0.98, "B#1–O#5": -0.42, "B#1–O#6": 1.3}, "direction_of_B#1's_move": "78° from the c axis", "isotopes_in_r²SCAN": [{"change": "D in place of H at H#2", "no_value": "It then mixes with other modes, or no longer counts as local."}, {"change": "¹⁰B in place of ¹¹B at B#1", "wavenumber_cm⁻¹": 1159, "shift_cm⁻¹": 28.5}], "by_method_cm⁻¹": {"r²SCAN": 1131, "HSE06": 1151, "PBEsol": 1101}, "methods'_range_as_%_of_their_mean": 4.5}, {"r²SCAN_wavenumber_cm⁻¹": 724, "degeneracy": 1, "lies": "in the gap between the host's phonon bands, from 681 to 877 cm⁻¹", "motion": "It's shared by B#1 and H#2.", "shares_of_its_kinetic_energy": {"B#1": 0.41, "O#5": 0.13, "H#2": 0.12, "O#6": 0.08, "O#4": 0.08, "O#3": 0.06}, "moves_for_a_longest_of_1": {"B#1": "-0.43 0.01 0.34", "H#2": "-0.38 0.46 -0.80", "O#3": "-0.11 0.00 0.14", "O#4": "0.11 -0.14 -0.09", "O#5": "0.26 0.00 -0.05", "O#6": "0.12 0.09 -0.13"}, "changes_of_bonds_with_those_moves": {"H#2–Hf#7": 0.25}, "direction_of_B#1's_move": "52° from the c axis", "isotopes_in_r²SCAN": [{"change": "D in place of H at H#2", "no_value": "It then mixes with other modes, or no longer counts as local."}, {"change": "¹⁰B in place of ¹¹B at B#1", "wavenumber_cm⁻¹": 739, "shift_cm⁻¹": 15.5}]}], "light_atoms_in_r²SCAN": [{"atom": "H#2", "neighbours_Å": {"O#3": 0.97, "Hf#7": 2.536}, "angle_between_them_°": 53, "nearest_N_O_or_F_that_it_faces": "O#6, at 2.18 Å from it and 2.77 Å from O#3, with an angle of 117° at the H", "principal_axes": [{"axis": "-0.10 0.88 0.47", "force_constant_eV/Å²": 46.5, "own_wavenumber_cm⁻¹": 3540, "quartiles_cm⁻¹": [3650, 3650, 3650]}, {"axis": "0.99 0.05 0.12", "force_constant_eV/Å²": 3.52, "own_wavenumber_cm⁻¹": 975, "quartiles_cm⁻¹": [990, 990, 1020]}, {"axis": "-0.09 -0.48 0.87", "force_constant_eV/Å²": 1.28, "own_wavenumber_cm⁻¹": 587, "quartiles_cm⁻¹": [440, 630, 690]}], "harmonic_zero_point_energy_saved_by_D_meV": 90}, {"atom": "B#1", "neighbours_Å": {"O#4": 1.391, "O#5": 1.392, "O#6": 1.408}, "principal_axes": [{"axis": "-0.43 0.18 -0.88", "force_constant_eV/Å²": 46.6, "own_wavenumber_cm⁻¹": 1073, "quartiles_cm⁻¹": [900, 1220, 1220]}, {"axis": "-0.11 -0.98 -0.14", "force_constant_eV/Å²": 36.4, "own_wavenumber_cm⁻¹": 948, "quartiles_cm⁻¹": [580, 1080, 1130]}, {"axis": "0.89 -0.04 -0.45", "force_constant_eV/Å²": 13.4, "own_wavenumber_cm⁻¹": 576, "quartiles_cm⁻¹": [300, 630, 720]}]}], "bonds_by_method_Å": {"H#2–O#3": {"r²SCAN": 0.97, "HSE06": 0.966, "PBEsol": 0.989}, "H#2···O#6": {"r²SCAN": 2.183, "HSE06": 2.177, "PBEsol": 2.252}, "mean from B#1 to O#4, O#5 and O#6": {"r²SCAN": 1.397, "HSE06": 1.394, "PBEsol": 1.415}}, "host_crystal": {"primitive_cell_Å": ["3.2906 3.2906 2.9854", "-3.2906 -3.2906 2.9854", "3.2906 -3.2906 -2.9854"], "supercell_matrices": {"96 sites": [[-2, 0, 0], [0, 0, -2], [-2, -2, -2]]}}, "run_times": ["r²SCAN relaxation, force constants and local modes, in VASP, in the small cell (97 atoms): 5,027 s on 16 vCPUs (AMD EPYC).", "HSE06 relaxation and displacements, in VASP, in the small cell (97 atoms): 4,097 s on 32 vCPUs (Intel Xeon).", "PBEsol relaxation and displacements, in VASP, in the small cell (97 atoms): 1,175 s on 16 vCPUs (AMD EPYC).", "RPBE relaxation and displacements, in VASP, in the small cell (97 atoms): 1,404 s on 16 vCPUs (AMD EPYC).", "r²SCAN single point at another spin, in VASP, in the small cell (97 atoms): 262 s on 16 vCPUs (AMD EPYC)."]}